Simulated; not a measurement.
{"formula": "RaPdCl6", "space_group": "R-3m", "property": "effective masses", "method": {"name": "r²SCAN+rVV10 without spin–orbit coupling or phonons, as the bare bands' conductivity masses, averaged over each edge's carriers at 300 K", "program": "The DFT code and BoltzTraP2 26.3.1"}, "notes": ["A carrier's mass is the harmonic mean over directions.", "The distance to the next band is the least at one k-point, among the states within 0.1 eV of the edge.", "The remaining notes are on the crystal's structure and ground state.", "Nearly all the compounds of Ra from which the hull is built are copies of like elements' compounds, so a missing competing phase is likelier than usual."], "caution": "Some of these results are doubtful; see the notes after them.", "values": {"electron_mass_mₑ": 0.75, "electron_masses_by_direction_mₑ": {"in the ab plane": 0.95, "along c": 0.53}, "electron_density_of_states_mass_mₑ": 3.1, "effective_density_of_conduction_states_at_300_K_per_cm3": 1.4e+20, "conduction_bottom_at": "Γ", "distance_to_the_next_conduction_band_eV": 0.0, "hole_mass_mₑ": 1.6, "hole_masses_by_direction_mₑ": {"in the ab plane": 1.2, "along c": 4.2}, "hole_density_of_states_mass_mₑ": 1.8, "effective_density_of_valence_states_at_300_K_per_cm3": 5.8e+19, "valence_top_at": "Γ", "distance_to_the_next_valence_band_eV": 0.46}, "structure": {"cell": {"a": 9.349, "c": 8.145}, "sites": [["Ra", "3a", 0, 0, 0], ["Pd", "3b", 0, 0, 0.5], ["Cl", "18h", 0.1161, 0.8839, 0.6686]], "relaxed_in": "r²SCAN+rVV10", "starting_structure": "a guess, made by putting other elements into another crystal's structure, with its cell estimated from like compounds, by learned potentials and a fit to DFT's volumes"}, "ground_state": {"method": "r²SCAN+rVV10", "program": "dft", "energy_above_hull_meV_per_atom": 0, "magnetic_order": "none"}, "notes_on_the_results": {"notes": ["Two bands meet at the conduction bottom, to within 5 meV.", "The gap of these bands, 0.87 eV, is well under HSE06's with spin–orbit coupling, 1.78, so their edges may be other states than the real ones, or have other shapes.", "The remaining notes are on the crystal's structure and ground state.", "In our tests on compounds of Rh, Ir, Pd, Pt or Au with oxygen or a halogen, so narrow a gap in r²SCAN+rVV10 was typically 45 to 65% narrower than HSE06's, which may itself be too wide."], "on_the_method": {"known_error": "These bands' gap is far from HSE06's, which our tests don't cover, and a light band's mass can then be off by a factor of two or more."}}, "run_times": {"this_property": ["r²SCAN+rVV10 single point with band energies, 2 runs (8 atoms, 5×5×5 k-mesh): 20 s (bands at 1 k-point) and 28 s (bands at 40 k-points) on 4 vCPUs (Intel Xeon).", "r²SCAN+rVV10 single point with band energies, 5 runs (8 atoms, 5×5×5 k-mesh): from 12 s (bands at 215 k-points) to 21 s (bands at 202 k-points) on 16 vCPUs, summing to 88 s.", "BoltzTraP2, band interpolation and Boltzmann transport (8 atoms, 5 bands, 682 irreducible k-points): 21 s on 4 vCPUs (Intel Xeon).", "Together these used 28 vCPU-minutes."]}}